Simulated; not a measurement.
{"reaction": "Hf(CH3O)(MeCp)2(CH3) + Si(NH2)4 → Hf(CH3O)(MeCp)2(NH2) + Si(CH3)(NH2)3", "site": "Si(NH2)4 stands for an amino group. The surface is silicon nitride.", "what": "Exchange. It breaks Hf–C and Si–N, and makes Hf–N and Si–C.", "abbreviations": {"MeCp": "methylcyclopentadienyl, C6H7"}, "about": "In area-selective deposition, unwanted growth often starts at a few sites or flaws of the surface that should stay bare. This is one first reaction at such a site, of a precursor, a fragment of one, an inhibitor, a co-reactant or a by-product. The second reactant is a small molecule that stands for one site of a surface, and its other groups only cap the bonds that would go on into the solid. It's free in the gas, so it lacks the solid's stiffness, crowding and neighbouring sites, and a cap that bends round and binds can set a value or a trend. Each molecule is taken as a monomer, though some dimerise, as many of Al's do. The entropies and rates are those of two free molecules, so they don't give a chance of sticking to a surface. The reaction was listed by rule, so the same pair may react faster in another way, and its molecules may never have been made. A complex may be held by a cap, and needn't be the lowest. Formulas show which atoms were joined at the start, and no multiple bonds.", "method": {"program": "PySCF 2.15.1, in Gaussian basis sets with density fitting. Elements beyond Kr have scalar-relativistic core potentials, and lighter ones no relativity.", "search": "The learned potential OrbMol-v2 searched each molecule's shapes, conformers and spins. It sought the path from random guesses with the bonds half made, and by drawing the free molecules together, and followed each saddle down on both sides. Isomers of one complex are taken to interconvert freely.", "structures": "The lowest few forms of each molecule and the lowest path's saddles were relaxed in ωB97X-D3(BJ), in def2-TZVP with def2-SVP on C and H. So were that path's intermediates, and the reactants' complex and the deepest one where the potential binds them by over 34 kJ/mol, in one whole spin. That functional also gave the harmonic vibrations (by finite differences), the dipoles, the Mayer bond orders and the Hirshfeld charges, whose free atoms are spherical, spin-restricted Hartree–Fock ones.", "energies": "Single points on those structures in def2-TZVPD, with no counterpoise correction. ωB97M-V is the main method, and each molecule has the spin that is lowest in it. Open shells are unrestricted, and so is a singlet saddle, pair's complex or molecule with a partly filled d shell, where ωB97X-D3(BJ) finds that lower. Those states were tested for stability only in that functional, from which the others start. The d⁰ molecules of Cr, Ru and Os were tested too, unless a doubt says otherwise, but are taken as open shells only where all four functionals prefer that by 8 kJ/mol or more, since exact exchange favours it. Other singlet molecules are restricted and untested. r²SCAN has no exact exchange, and usually puts barriers too low. Spin–orbit coupling is left out, but for the levels of free O, OH and halogen atoms, which are from separate first-order PBE0 runs in our DFT code.", "thermal_terms": "Ideal gases at 1 bar, of rigid rotors with unscaled harmonic vibrations, each in one conformer. The entropy of modes under about 100 cm⁻¹ is damped by Grimme's formula. All the methods share these terms.", "rates": "Transition-state theory from the free reactants over each saddle, with Eckart's tunnelling. That is in series with their meeting, as hard spheres 5 Å across, and with the products' parting, by detailed balance with such a meeting (or for a single product, with its falling apart at kT/h). They're forward rates, in the limit of high pressure, with any complex in a steady state. An error of 10 kJ/mol changes one eightfold at 300 °C. The shared entropies' error can be tenfold too, and isn't in the spread."}, "known_errors": ["Against measurements on small molecules, ωB97M-V missed three of our five marks. Its reaction enthalpies are off by 7 kJ/mol on average (8%) in 27 cases with no transition metal, which passed, and by 20 (24%) in 14 with one, which missed. Its 16 rates of abstraction are off threefold on average, which passed. Its 12 other rates are off twentyfold, and their changes between like cases by 106%, which missed. The worst are its only two of transition metals: Ti(NMe2)4 with NH3 is ten million times too slow, for no known reason, and Fe(CO)4 with H2, which changes spin, 20,000 times too fast. Its 20 activation energies are off by 7 kJ/mol (42%), which missed. In that order CCSD(T), which lacks that Ti case, is off by 6%, 16%, elevenfold, eightfold and 21%. Four more cases have no calculated rate. Nearly all the rates are of silanes and germanes, and none is of Mo, W, Ru, Rh or Ir, nor of an exchange between centres, a silylation, an addition to an oxo or a transfer of O.", "In 47 random cases with a rate, most of them small, a separate search from other random starts gave one over ten times higher in 1 (2%), by 300,000 times, and over ten times lower in 2.", "DFT refines only the potential's lowest saddle for a stage, unless that fails. ", "No site's model was checked against a measurement on a surface. So a small difference between two sites may be chance."], "molecules": {"Hf(CH3O)(MeCp)2(CH3)": {"spin": "singlet", "reacting_bonds": ["Hf–C 2.27 Å, order 1.07"], "charges_e": ["Hf +0.56"], "dipole_D": 1.67, "symmetry_number": 1}, "Si(NH2)4": {"spin": "singlet", "reacting_bonds": ["Si–N 1.72 Å, order 1.18"], "charges_e": ["Si +0.46"], "dipole_D": 0.01, "symmetry_number": 4}, "Hf(CH3O)(MeCp)2(NH2)": {"spin": "singlet", "reacting_bonds": ["Hf–N 2.07 Å, order 1.13"], "charges_e": ["Hf +0.58"], "dipole_D": 1.2, "symmetry_number": 1}, "Si(CH3)(NH2)3": {"spin": "singlet", "reacting_bonds": ["Si–C 1.87 Å, order 1.12"], "charges_e": ["Si +0.45"], "dipole_D": 0.77, "symmetry_number": 1}}, "reaction_enthalpy_at_298_K_kJ_mol": {"ωB97M-V": -17.5, "PW6B95-D3(BJ)": -17.3, "PBE0-D3(BJ)": -18.8, "r²SCAN-D4": -21.5, "range": "4.2 kJ/mol, 22% of their mean size", "signs": "agree"}, "of_which_zero_point_kJ_mol": -2.1, "reaction_entropy_at_298_K_J_mol_K": 19.5, "ωB97M-V_reaction_free_energy_at_1_bar_kJ_mol": {"100 °C": -24.9, "200 °C": -27.1, "300 °C": -29.4, "400 °C": -31.6}, "paths": [{"whole_spin": "singlet", "tries": 224, "path": "The lowest found. A lower one may exist.", "stages": [{"imaginary_mode_cm-1": "184i", "enthalpy_over_the_free_reactants_at_298_K_kJ_mol": {"ωB97M-V": 96.7, "PW6B95-D3(BJ)": 78.1, "PBE0-D3(BJ)": 100.5, "r²SCAN-D4": 103.1, "range": "25.0 kJ/mol, 26% of their mean size", "signs": "agree"}, "of_which_zero_point_kJ_mol": 13.9, "entropy_at_298_K_J_mol_K": -215.0, "parting": ["Hf–C 2.52 Å, order 0.65", "Si–N 1.78 Å, order 0.96"], "forming": ["Hf–N 2.35 Å, order 0.51", "Si–C 2.46 Å, order 0.32"], "other_bonds_between_the_two": ["Hf–Si 3.02 Å, order 0.16", "Hf–N 2.62 Å, order 0.33"], "charge_on_the_first_reactants_atoms_e": -0.16, "structure_Å": "Hf 0.00 0.00 0.00; C 1.40 -1.79 -1.09; H 2.47 -1.91 -0.86; H 0.86 -2.42 -0.37; H 1.21 -2.32 -2.04; C 0.60 3.69 0.25; H 0.97 4.02 -0.74; H 0.24 4.59 0.77; H 1.45 3.30 0.82; C -0.51 2.68 0.08; C -0.94 2.11 -1.14; H -0.50 2.33 -2.12; C -2.04 1.26 -0.88; H -2.60 0.67 -1.61; C -2.29 1.30 0.51; H -3.05 0.72 1.04; C -1.37 2.19 1.09; H -1.30 2.43 2.15; C -0.33 -2.74 2.36; H -0.04 -3.46 1.58; H -1.42 -2.59 2.30; H -0.10 -3.20 3.34; C 0.40 -1.44 2.20; C -0.11 -0.15 2.52; H -1.09 0.05 2.94; C 0.92 0.80 2.27; H 0.87 1.87 2.46; C 2.03 0.11 1.76; H 2.99 0.56 1.49; C 1.71 -1.27 1.73; H 2.37 -2.06 1.38; C -2.03 -2.31 -0.92; H -2.69 -1.75 -1.62; H -2.68 -3.00 -0.35; H -1.35 -2.94 -1.53; O -1.33 -1.47 -0.07; N 2.71 -0.82 -3.34; H 3.15 -0.51 -4.19; H 3.02 -1.72 -3.03; Si 1.47 0.12 -2.64; N 1.84 0.96 -1.12; H 2.67 0.60 -0.67; H 1.89 1.97 -1.18; N 1.38 1.52 -3.69; H 2.19 2.12 -3.77; H 0.97 1.40 -4.61; N -0.22 -0.29 -2.60; H -0.49 -1.26 -2.65; H -0.85 0.29 -3.13"}], "lowest_complexes_found": [{"what": "the products' complex", "enthalpy_over_the_free_reactants_at_298_K_kJ_mol": {"ωB97M-V": -44.9, "PW6B95-D3(BJ)": -43.8, "PBE0-D3(BJ)": -48.2, "r²SCAN-D4": -46.4, "range": "4.4 kJ/mol, 10% of their mean size", "signs": "agree"}, "entropy_at_298_K_J_mol_K": -159.2, "parting": ["Hf–C 5.72 Å, order 0.00", "Si–N 4.71 Å, order 0.00"], "forming": ["Hf–N 2.08 Å, order 0.99", "Si–C 1.87 Å, order 1.14"], "charge_on_the_first_reactants_atoms_e": 0.12}]}], "rates": {"°C": [100, 200, 300, 400], "log10_rate_constant_cm3_per_molecule_and_s": {"ωB97M-V": [-31.2, -28.2, -26.2, -24.8], "PW6B95-D3(BJ)": [-28.6, -26.2, -24.5, -23.4], "PBE0-D3(BJ)": [-31.7, -28.6, -26.6, -25.1], "r²SCAN-D4": [-32.1, -28.9, -26.8, -25.3], "range": [3.5, 2.7, 2.3, 1.9]}, "ωB97M-V_log10_chance_per_collision": [-21.6, -18.7, -16.7, -15.4], "ωB97M-V_limited_at_300_°C_by": "a saddle", "ωB97M-V_tunnelling_factor_at_the_highest_saddle": [1.0, 1.0, 1.0, 1.0]}, "doubts": ["Some of these results are doubtful; see the notes after them."], "notes_on_the_results": {"doubts": ["The highest saddle is also held by another of the model's groups (Hf–N 2.62 Å, order 0.33). Unless that is a neighbouring group of the site itself, a surface may not offer it, so the saddle may lie too low.", "On the potential the singlet saddle's descent towards the reactants stops in a strained form, about 31 kJ/mol over them. The way between the two wasn't sought, so the barrier may be higher."]}, "run_times": ["search over shapes, conformers and spins, with the learned potential OrbMol-v2, 2 runs (35 to 36 atoms): 297 to 384 s each on 16 vCPUs (AMD EPYC).", "ωB97X-D3(BJ) relaxations and vibrations, and single points in four functionals, in PySCF, 2 runs (35 to 36 atoms): 8,254 to 8,276 s each on 16 vCPUs (AMD EPYC).", "search over shapes, conformers and spins, with the learned potential OrbMol-v2, 2 runs (13 to 14 atoms): 44 to 54 s each on 4 vCPUs (AMD EPYC).", "ωB97X-D3(BJ) relaxations and vibrations, and single points in four functionals, in PySCF, 2 runs (13 to 14 atoms): 249 to 269 s each on 8 vCPUs (AMD EPYC).", "search for a reaction's path, with the learned potential OrbMol-v2 (49 atoms): 2,154 s on 16 vCPUs (Intel Xeon).", "ωB97X-D3(BJ) saddle search and vibrations, and single points in four functionals, in PySCF (49 atoms): 17,053 s on 32 vCPUs (Intel Xeon).", "ωB97X-D3(BJ) relaxation of a complex, its vibrations, and single points in four functionals, in PySCF (49 atoms): 13,497 s on 32 vCPUs (AMD EPYC).", "search for a reaction's path, with the learned potential OrbMol-v2 (49 atoms): 3,929 s on 32 vCPUs (AMD EPYC)."]}